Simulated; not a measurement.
{"property": "segregation of a dopant, solute or vacancy to a planar fault", "host": "RhAl", "host_structure": "B2", "fault": "antiphase boundary on (1 1 0), with a shift of 1/2[1 -1 1]", "guest": "Ge on a site of Rh", "series": ["Guests on sites of Rh at the antiphase boundary on (1 1 0), with a shift of 1/2[1 -1 1] in B2 RhAl"], "definition": "A segregation energy is that of the cell with the guest at a site, less that with it at the reference, 11.6 Å from the fault's middle. A negative one means that the fault binds the guest. As the clean fault relaxed, its two sides moved 0.8 Å sideways from the ideal structure's.", "method": "r²SCAN, with plane waves and PAW, in a fixed periodic cell of 132 sites, in which the faults lie 23 Å apart and the guest 8.4 Å from its images. The learned potential PET-MAD, which knows no charge, relaxed 15 starts, with the guest or its neighbours pushed off each site. r²SCAN relaxed every atom, from each ideal site and from a form off it, keeping each start's symmetry. The plane waves faded out smoothly about a cutoff of 450 eV, with Gaussian smearing of 0.2 eV, and energies are taken to zero width. It was relaxed on 3×3×1 k-points, and its energy is on 9×8×2. The DFT code's search for lower electronic states ran on each final structure, on the coarser mesh, and included magnetic ones. PBEsol and RPBE repeated the main sites as single points on r²SCAN's structures, at 360 and 360 eV. The structures were scaled by 0.998 for PBEsol and 1.014 for RPBE, which brings the pure host to that functional's own volume. There is no spin–orbit coupling, and no vibration or temperature. Neighbours are listed out to 3.15 Å, or to 1.22 times the nearest one's distance if that is more.", "known_errors": "These segregation energies haven't been checked against measurements. Wider or longer cells, or denser k-meshes, moved the energies of ten substitutional solutes in nonmagnetic elemental metals by 0.005 eV (5%) on average, and at most by 0.02. Larger cells weren't tried in compounds. A search with three times the starts and no symmetry changed one of 13 cases drawn at random, none of them an interstitial, by over 0.01 eV. That was Ni in TiN, by 0.06, which can leave its site in several directions. A metal's expansion is an estimate, corrected by the finer mesh's stress and a guessed stiffness, and can differ by 0.05 Å from its relaxed structure's.", "segregation_energy_on_the_site_nearest_the_fault's_middle_eV": {"r2SCAN": -1.481, "PBEsol": -1.363, "RPBE": -1.256}, "agreement": "The methods agree on the sign. They span 0.225, or 16% of their mean size.", "sites": [{"height_ang": 1.15, "segregation_energy_eV": {"r2SCAN": -1.481, "PBEsol": -1.363, "RPBE": -1.256}, "r2SCAN": {"without_the_guest": {"neighbours_ang": "2 Al at 2.518, 1 Al at 2.560, 2 Al at 2.568, 2 Al at 2.594, 1 Rh at 2.924, 2 Rh at 2.979, 2 Rh at 2.995, 1 Rh at 3.028", "bader_charge_e": -2.16}, "neighbours_ang": "1 Al at 2.580, 2 Al at 2.642, 1 Rh at 2.661, 1 Rh at 2.669, 2 Al at 2.746, 2 Al at 2.813, 1 Rh at 2.933, 1 Rh at 2.954, 1 Rh at 3.042", "move_off_the_site_ang": 0.32, "bader_charge_e": -0.91, "segregation_on_the_coarser_mesh_eV": -1.536}}, {"height_ang": 3.26, "segregation_energy_eV": {"r2SCAN": -0.381, "PBEsol": -0.327, "RPBE": -0.298}, "r2SCAN": {"without_the_guest": {"neighbours_ang": "2 Al at 2.539, 4 Al at 2.580, 2 Al at 2.648, 1 Rh at 2.924, 1 Rh at 2.955, 1 Rh at 2.972, 2 Rh at 2.979, 1 Rh at 3.028", "bader_charge_e": -2.08}, "neighbours_ang": "2 Al at 2.633, 4 Al at 2.667, 1 Rh at 2.676, 2 Al at 2.758, 1 Rh at 2.837, 1 Rh at 2.944, 1 Rh at 2.952, 1 Rh at 3.141, 1 Rh at 3.173", "move_off_the_site_ang": 0.25, "bader_charge_e": -0.95, "segregation_on_the_coarser_mesh_eV": -0.455}}, {"height_ang": 5.34, "segregation_energy_eV": {"r2SCAN": -0.04}, "r2SCAN": {"without_the_guest": {"neighbours_ang": "2 Al at 2.559, 4 Al at 2.580, 2 Al at 2.621, 1 Rh at 2.955, 2 Rh at 2.971, 3 Rh at 2.978", "bader_charge_e": -2.09}, "neighbours_ang": "2 Al at 2.611, 2 Al at 2.648, 2 Al at 2.654, 2 Al at 2.729, 1 Rh at 2.780, 1 Rh at 2.818, 2 Rh at 2.944, 1 Rh at 3.156, 1 Rh at 3.172", "move_off_the_site_ang": 0.2, "bader_charge_e": -1.01, "segregation_on_the_coarser_mesh_eV": -0.101}}, {"height_ang": 9.54, "segregation_energy_eV": {"r2SCAN": 0.006}, "r2SCAN": {"without_the_guest": {"neighbours_ang": "6 Al at 2.579, 2 Al at 2.587, 3 Rh at 2.974, 3 Rh at 2.979", "bader_charge_e": -2.13}, "neighbours_ang": "4 Al at 2.634, 2 Al at 2.641, 2 Al at 2.665, 2 Rh at 2.947, 2 Rh at 2.954, 1 Rh at 3.037, 1 Rh at 3.051", "move_off_the_site_ang": 0.05, "bader_charge_e": -1.08, "segregation_on_the_coarser_mesh_eV": -0.009}}, {"height_ang": 11.64, "role": "the reference", "stands_at_eV": 0.0, "r2SCAN": {"without_the_guest": {"neighbours_ang": "8 Al at 2.580, 6 Rh at 2.978", "bader_charge_e": -2.14}, "neighbours_ang": "4 Al at 2.638, 4 Al at 2.647, 2 Rh at 2.951, 4 Rh at 2.999", "move_off_the_site_ang": 0.0, "bader_charge_e": -1.09}}], "relaxation_volume_at_the_reference_from_the_cell's_pressure_r2SCAN_ang3": 5.6, "clean_fault_r2SCAN": {"energy_mJ_per_m2": 744, "expansion_along_the_normal_ang": 0.2, "volume_for_each_site_ang3": 13.33}, "perfect_crystal_r2SCAN": {"space_group": "Pm-3m (221)", "unstrained_cell_to_which_the_indices_refer": {"a_ang": 2.979, "b_ang": 2.979, "c_ang": 2.979, "alpha": 90.0, "beta": 90.0, "gamma": 90.0}, "bulk_modulus_at_fixed_shape_and_sites_GPa": 213}, "structures_r2SCAN": {"about": "The atoms are those nearest the guest, in Å from it, with z along the fault's normal.", "cell_ang": [[0.0, 8.425, 0.0], [-8.936, 0.0, 0.0], [-1.489, 0.828, 23.366]], "at_a_height_of_1.15_ang": ["Ge 0.000 0.000 0.000", "Al -0.010 1.357 -2.195", "Al 1.578 -2.106 0.207", "Al -1.589 -2.103 0.206", "Rh 1.471 -0.839 -2.053", "Rh -1.484 -0.838 -2.054", "Al 1.522 2.275 0.205", "Al -1.531 2.271 0.206", "Al 1.517 0.073 2.366", "Al -1.528 0.073 2.363", "Rh 2.915 0.134 0.301", "Rh -2.935 0.134 0.305", "Rh -0.005 -1.978 2.312", "Rh -0.004 2.144 2.366", "Al -0.009 -2.962 -2.013", "Al 2.984 1.269 -2.018", "Al -3.001 1.268 -2.017", "Rh -0.006 -4.092 0.295", "Al -0.008 -0.796 -4.136", "Rh 1.486 3.353 -2.110", "Rh -1.500 3.352 -2.111", "Rh 2.975 -2.038 2.387", "Rh -2.985 -2.038 2.388", "Rh 2.969 2.163 2.379", "Rh -2.978 2.163 2.380", "Rh -0.005 0.059 4.454", "Rh 1.496 1.306 -4.222", "Rh -1.513 1.306 -4.222", "Al 2.990 -2.960 -2.035", "Al -3.007 -2.960 -2.034"], "at_the_reference": ["Ge 0.000 0.000 0.000", "Al -1.514 2.160 0.000", "Al -1.514 -2.160 0.000", "Al 1.514 2.160 0.000", "Al 1.514 -2.160 0.000", "Al -1.516 0.000 -2.169", "Al 1.516 0.000 2.169", "Al -1.515 0.001 2.170", "Al 1.515 -0.001 -2.170", "Rh 2.951 0.000 -0.001", "Rh -2.951 0.000 0.001", "Rh 0.000 2.118 -2.123", "Rh 0.000 -2.118 2.123", "Rh 0.000 -2.119 -2.123", "Rh 0.000 2.119 2.123", "Rh -2.978 2.105 -2.108", "Rh 2.978 -2.105 2.108", "Rh -2.978 -2.105 2.109", "Rh 0.000 4.213 0.000", "Rh 2.978 2.105 -2.109", "Rh 2.978 2.106 2.108", "Rh -2.978 -2.106 -2.108", "Rh -2.978 2.107 2.110", "Rh 2.978 -2.107 -2.110", "Rh 0.000 -0.001 -4.219", "Rh 0.000 0.001 4.219"]}, "run_times": ["r²SCAN relaxation of the perfect crystal, in the DFT code (2 atoms): 13 s on 8 vCPUs (AMD EPYC).", "a search of a boundary's structures on the learned potential PET-MAD (22 atoms): 45 s on 16 vCPUs (AMD EPYC).", "r²SCAN relaxation of a fault, with single points of it and of the perfect crystal, in the DFT code (22 atoms): 514 s on 16 vCPUs (AMD EPYC).", "a search of a guest's sites and forms on the learned potential PET-MAD (132 atoms): 56 s on 16 vCPUs (AMD EPYC).", "r²SCAN runs of the wide cell without a guest, in the DFT code, 2 runs (132 atoms): 329 to 354 s each on 16 vCPUs (AMD EPYC, Intel Xeon 6975P-C).", "r²SCAN relaxation and single point of a guest at one site, in the DFT code, 10 runs (132 atoms): 1,416 to 3,495 s each on 16 vCPUs (AMD EPYC, Intel Xeon, Intel Xeon 6975P-C).", "PBEsol search for the perfect crystal's volume, in the DFT code (2 atoms): 5 s on 8 vCPUs (AMD EPYC).", "PBEsol single points on r²SCAN's structures, in the DFT code, 3 runs (132 atoms): 435 to 674 s each on 16 vCPUs (AMD EPYC, Intel Xeon 6975P-C).", "RPBE search for the perfect crystal's volume, in the DFT code (2 atoms): 7 s on 8 vCPUs (AMD EPYC).", "RPBE single points on r²SCAN's structures, in the DFT code, 3 runs (132 atoms): 392 to 658 s each on 16 vCPUs (AMD EPYC, Intel Xeon, Intel Xeon 6975P-C)."]}